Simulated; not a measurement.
{"property": "segregation of a dopant, solute or vacancy to a planar fault", "host": "ZnO", "host_structure": "wurtzite", "fault": "inversion domain boundary of the type IDB* on (1 0 -1 0)", "guest": "Sc on a site of Zn, at a charge of +1", "series": ["Guests on sites of Zn at the inversion domain boundary of the type IDB* on (1 0 -1 0) in wurtzite ZnO"], "definition": "A segregation energy is that of the cell with the guest at a site, less that with it at the reference, 7.5 Å from the fault's middle. A negative one means that the fault binds the guest. The two elements change places across the boundary, and one side is shifted by c/2, so that as built no like atoms bond. The cell has a uniform background of opposite charge, and no free carriers. The record is for this charge alone, which needn't be the stable one.", "method": "r²SCAN, with plane waves and PAW, in a fixed periodic cell of 288 sites, in which the faults lie 17 Å apart and the guest 9.7 Å from its images. The learned potential PET-MAD, which knows no charge, relaxed 24 starts, with the guest or its neighbours pushed off each site. r²SCAN relaxed every atom, from each ideal site, shaken and without symmetry. The plane waves faded out smoothly about a cutoff of 540 eV, with Gaussian smearing of 0.01 eV, and energies are taken to zero width. The k-mesh was 2×2×1, shifted off Γ. The DFT code's search for lower electronic states ran on each final structure, and included magnetic ones. HSE06 and PBEsol repeated the main sites as single points on r²SCAN's structures, at 510 and 510 eV. The structures were scaled by 0.999 for PBEsol, which brings the pure host to that functional's own volume. There is no spin–orbit coupling, and no vibration or temperature. Neighbours are listed out to 2.40 Å, or to 1.22 times the nearest one's distance if that is more.", "known_errors": "No segregation energy has been checked against a measurement. Wider or longer cells moved ten guests' energies by 0.003 eV (3%) on average, and at most by 0.019. A search with about three times the starts, and harder shakes, changed one of 32 cases drawn at random by over 0.01 eV: an interstitial H, by 0.08. None of those guests had a lone pair.", "segregation_energy_on_the_site_nearest_the_fault's_middle_eV": {"r2SCAN": 0.004, "HSE06": 0.011, "PBEsol": 0.0}, "agreement": "A method is within 0.01 of zero, so the sign is unsure. They span 0.011, or 220% of their mean size.", "lowest_site_near_the_fault": {"height_ang": -1.89, "segregation_energy_eV": {"r2SCAN": -0.064, "HSE06": -0.063, "PBEsol": -0.063}}, "sites": [{"height_ang": -0.99, "segregation_energy_eV": {"r2SCAN": 0.004, "HSE06": 0.011, "PBEsol": 0.0}, "r2SCAN": {"without_the_guest": {"neighbours_ang": "2 O at 1.951, 1 O at 1.969, 1 O at 2.029", "bader_charge_e": 1.29}, "neighbours_ang": "3 O at 1.984, 1 O at 2.031", "move_off_the_site_ang": 0.12, "bader_charge_e": 2.03, "gap_on_a_mesh_that_misses_the_band_edges_eV": 1.73}}, {"height_ang": -1.89, "segregation_energy_eV": {"r2SCAN": -0.064, "HSE06": -0.063, "PBEsol": -0.063}, "r2SCAN": {"without_the_guest": {"neighbours_ang": "2 O at 1.952, 2 O at 1.980", "bader_charge_e": 1.3}, "neighbours_ang": "2 O at 1.972, 1 O at 1.992, 1 O at 2.005", "move_off_the_site_ang": 0.02, "bader_charge_e": 2.03, "gap_on_a_mesh_that_misses_the_band_edges_eV": 1.74}}, {"height_ang": -3.77, "segregation_energy_eV": {"r2SCAN": 0.026}, "r2SCAN": {"without_the_guest": {"neighbours_ang": "2 O at 1.969, 2 O at 1.976", "bader_charge_e": 1.29}, "neighbours_ang": "2 O at 1.985, 2 O at 1.994", "move_off_the_site_ang": 0.02, "bader_charge_e": 2.03, "gap_on_a_mesh_that_misses_the_band_edges_eV": 1.75}}, {"height_ang": -4.7, "segregation_energy_eV": {"r2SCAN": -0.006}, "r2SCAN": {"without_the_guest": {"neighbours_ang": "3 O at 1.970, 1 O at 1.979", "bader_charge_e": 1.29}, "neighbours_ang": "3 O at 1.986, 1 O at 2.000", "move_off_the_site_ang": 0.01, "bader_charge_e": 2.03, "gap_on_a_mesh_that_misses_the_band_edges_eV": 1.76}}, {"height_ang": -6.57, "segregation_energy_eV": {"r2SCAN": 0.006}, "r2SCAN": {"without_the_guest": {"neighbours_ang": "3 O at 1.970, 1 O at 1.978", "bader_charge_e": 1.29}, "neighbours_ang": "3 O at 1.987, 1 O at 1.999", "move_off_the_site_ang": 0.01, "bader_charge_e": 2.03, "gap_on_a_mesh_that_misses_the_band_edges_eV": 1.77}}, {"height_ang": -7.5, "role": "the reference", "stands_at_eV": 0.0, "r2SCAN": {"without_the_guest": {"neighbours_ang": "3 O at 1.970, 1 O at 1.979", "bader_charge_e": 1.29}, "neighbours_ang": "3 O at 1.987, 1 O at 1.999", "move_off_the_site_ang": 0.0, "bader_charge_e": 2.03, "gap_on_a_mesh_that_misses_the_band_edges_eV": 1.77}}], "clean_fault_r2SCAN": {"energy_mJ_per_m2": 167, "expansion_along_the_normal_ang": 0.059, "volume_for_each_site_ang3": 11.85}, "perfect_crystal_r2SCAN": {"space_group": "P6_3mc (186)", "unstrained_cell_to_which_the_indices_refer": {"a_ang": 3.236, "b_ang": 3.236, "c_ang": 5.212, "alpha": 90.0, "beta": 90.0, "gamma": 120.0}, "bulk_modulus_at_fixed_shape_and_sites_GPa": 150, "unstrained_gap_eV": 1.26}, "structures_r2SCAN": {"about": "The atoms are those nearest the guest, in Å from it, with z along the fault's normal.", "cell_ang": [[9.707, 0.0, 0.0], [0.0, 10.423, 0.0], [0.0, 0.0, 33.743]], "at_a_height_of_-0.99_ang": ["Sc 0.000 0.000 0.000", "O -1.663 0.484 -0.967", "O 1.663 0.483 -0.967", "O 0.001 -0.028 1.985", "O 0.000 -2.031 -0.029", "O 0.000 2.887 0.021", "Zn 0.000 -2.105 1.987", "Zn -1.669 2.507 -0.959", "Zn 1.669 2.507 -0.959", "Zn 3.283 -0.133 -0.028", "Zn -3.283 -0.133 -0.028", "Zn -1.642 -0.169 -2.877", "Zn 1.641 -0.169 -2.877", "Zn -1.622 -2.779 -0.935", "Zn 1.622 -2.779 -0.935", "Zn -1.663 0.544 2.923", "Zn 1.664 0.544 2.923"], "at_the_reference": ["Sc 0.000 0.000 0.000", "O 0.000 0.600 -1.893", "O 1.639 0.601 0.950", "O -1.638 0.601 0.950", "O 0.000 -1.999 -0.004", "O 0.000 3.122 -0.005", "Zn 1.653 2.622 0.959", "Zn -1.653 2.622 0.959", "Zn 0.000 2.621 -1.924", "Zn 3.280 -0.039 -0.003", "Zn -3.280 -0.039 -0.003", "Zn 1.641 -2.685 0.948", "Zn -1.641 -2.685 0.948", "Zn 0.000 -2.683 -1.907", "Zn 1.650 -0.033 -2.860", "Zn -1.650 -0.033 -2.860", "Zn 1.641 -0.028 2.870", "Zn -1.641 -0.028 2.870"]}, "run_times": ["r²SCAN relaxation of the perfect crystal, in the DFT code (4 atoms): 13 s on 8 vCPUs (AMD EPYC).", "a search of a boundary's structures on the learned potential PET-MAD (48 atoms): 48 s on 16 vCPUs (Intel Xeon).", "r²SCAN relaxation of a fault, with single points of it and of the perfect crystal, in the DFT code (48 atoms): 242 s on 16 vCPUs (AMD EPYC).", "a search of a guest's sites and forms on the learned potential PET-MAD (288 atoms): 120 s on 16 vCPUs (Intel Xeon).", "r²SCAN runs of the wide cell without a guest, in the DFT code, 2 runs (288 atoms): 62 to 182 s each on 16 vCPUs (AMD EPYC, Intel Xeon).", "r²SCAN relaxation and single point of a guest at one site, in the DFT code, 6 runs (288 atoms): 889 to 2,515 s each on 16 vCPUs (AMD EPYC, Intel Xeon).", "HSE06 single points on r²SCAN's structures, in the DFT code (288 atoms): 117 s on one H100.", "PBEsol search for the perfect crystal's volume, in the DFT code (4 atoms): 4 s on 8 vCPUs (AMD EPYC).", "PBEsol single points on r²SCAN's structures, in the DFT code, 3 runs (288 atoms): 359 to 454 s each on 16 vCPUs (AMD EPYC, Intel Xeon 6975P-C)."]}